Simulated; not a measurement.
{"material": "P6₃/mmc MoS₂(0001) on Fm-3m HfO₂(111)", "family": "junctions of semiconductors and insulators", "design": {"substrate": "HfO2 Fm-3m", "film": "MoS2", "fit": 1}, "method": "One abrupt interface between two stoichiometric slabs in vacuum, at 0 K, with the film strained to the substrate. Indices are on the axes of each space group's standard setting. Each crystal was relaxed beforehand in r²SCAN+rVV10 in VASP. The learned potential PET-MAD ranked its faces and endings, and with D3 chose the arrangement, and but for magnetic metals and some other magnets set the film's thinning and inner displacements and each slab's far face, which DFT holds as they are. r²SCAN+rVV10 in our DFT code (PAW, 480 eV, dipole correction) relaxed up to 6 Å on each side of the interface, and the same atoms of each slab alone, for up to three pairs of endings. The values are those of the pair with the highest work of separation less the cost of its two cuts, which is the potential's less what the bare slabs gain in DFT. Band edges are those of the unstrained bulk crystals in HSE06, plus any spin–orbit shift from r²SCAN in VASP, lined up by the atoms' potentials in each slab's middle, and followed to the interface along any field there.", "check_against_measurements": {"summary": "The valence offsets were compared with published measurements on 103 pairs, whatever face was measured, and the conduction offsets on 40, many of them derived from measured gaps. They were 0.91 and 0.93 eV off (root mean square). Half of the valence offsets were within 0.38 eV, but 19 missed by over 1 eV, and the worst by 3.9 eV. Sorted afterwards, those with a face that is said to be made neutral by a partly filled plane, or with a warning of a field, did no better than predicting no change, and those with a gap of over 6 eV were about 1.2 eV off. The work and the dipole are unchecked. About a fifth of the library was added after this comparison: most of its magnets, ordered alloys and semimetals, every crystal of over 24 atoms, and those with Pr, Nd or a noble gas.", "properties": {"valence offset": {"bar": "missed, with a mean error in a change of 0.92 eV, against a bar of 0.35 and 1.76 for predicting no change", "least_change_taken_as_resolved": "0.95 eV"}, "conduction offset": {"bar": "missed, with a mean error in a change of 0.70 eV, against a bar of 0.35 and 1.42 for predicting no change", "least_change_taken_as_resolved": "0.95 eV"}}}, "known_limit": "Our DFT code often warns that a k-mesh, which is shifted off Γ, lacks the crystal's symmetry. For 107 bulk crystals with that warning, the HSE06 gaps were within 0.1 eV of VASP's. Its effect on the slabs is untested.", "warnings": ["Nothing tests how far the two crystals would react in time, or whether this interface could be grown. Other faces, endings or oxygen contents can give very different values."], "substrate": {"formula": "HfO2", "space_group": "Fm-3m", "lattice_lengths_A": [5.038, 5.038, 5.038], "face": "(111)", "cells_in_the_ending": 1, "outer_planes_before_relaxing": "O, Hf at 0.7 Å, O at 1.5 Å, O at 2.9 Å", "on_the_relaxed_bare_face": "each element's outermost atom lies at a depth of 0.0 Å for O and 0.8 Å for Hf", "hse06_gap_eV": 5.43, "r2scan_rvv10_gap_without_spin_orbit_coupling_eV": 4.29, "spin_orbit_coupling_included": true, "bare_ionisation_energy_eV": 7.87, "bare_electron_affinity_eV": 2.43}, "film": {"formula": "MoS2", "space_group": "P6_3/mmc", "lattice_lengths_A": [3.175, 3.175, 12.402], "face": "(0001)", "cells_in_the_ending": 1, "outer_planes_before_relaxing": "S, Mo at 1.6 Å", "on_the_relaxed_bare_face": "each element's outermost atom lies at a depth of 0.0 Å for S and 1.6 Å for Mo", "note": "The lattice lengths are the unstrained crystal's, and the bare levels the strained film's.", "hse06_gap_eV": 1.45, "r2scan_rvv10_gap_without_spin_orbit_coupling_eV": 1.01, "spin_orbit_coupling_included": true, "bare_ionisation_energy_eV": 5.59, "bare_electron_affinity_eV": 4.14}, "fit": "4 cells of MoS₂(0001) on 3 of HfO₂(111), with [2-1-10] along [1-21], in 33.0 Å² and 111 atoms; the film is strained by −2.8% and −2.8% in the plane and +1.9% along its normal", "values": {"valence_offset_eV": 2.23, "conduction_offset_eV": -1.76, "work_of_separation_J_per_m2": 0.36, "shortest_distance_across_A": 3.11, "interface_dipole_eV": -0.05, "alignment": "straddling (type I), with the lower conduction edge in MoS₂ and the higher valence edge in MoS₂"}, "standard_errors": {}, "definitions": {"valence_offset_eV": "The film's valence edge less the substrate's.", "conduction_offset_eV": "The film's conduction edge less the substrate's.", "work_of_separation_J_per_m2": "The energy to part the interface into two relaxed slabs, with the film still strained.", "shortest_distance_across_A": "The shortest distance between an atom of the substrate and one of the film.", "interface_dipole_eV": "How far joining raises the film's levels against the substrate's, from where a common vacuum level puts them."}, "search": ["the learned potential PET-MAD, with D3's dispersion, relaxed 32 placings, and has a work of separation of 0.41 J/m² for this one", "HfO₂ ends, before relaxing and in one cell of its face, in O, Hf at 0.7 Å, O at 1.5 Å, O at 2.9 Å", "MoS₂ ends, before relaxing and in one cell of its face, in S, Mo at 1.6 Å"], "other_endings": [], "bonding": "shortest distance across 3.11 Å (S–O, the film's atom first); contacts within 1.17 times their covalent radii and 0.7 Å of both atoms' shortest: none", "structure": {"cell_A": [[0.0, 6.17, 0.0], [-5.344, -3.085, 0.0], [0.0, 0.0, 57.6]], "symbols": "O Hf O O Hf O O Hf O O Hf O O Hf O O Hf O O Hf O O Hf O O Hf O O Hf O O Hf O O Hf O O Hf O O Hf O O Hf O O Hf O O Hf O O Hf O O Hf O O Hf O O Hf O S Mo S S Mo S S Mo S S Mo S S Mo S S Mo S S Mo S S Mo S S Mo S S Mo S S Mo S S Mo S S Mo S S Mo S S Mo S S Mo S", "substrate_atoms": 63, "positions_from_the_learned_potential_A": [[-3.56, 2.06, 6.94], [-3.57, -0.01, 7.74], [-1.78, 1.03, 8.47], [-3.56, -0.0, 9.87], [-1.79, 1.03, 10.61], [-3.56, 2.06, 11.34], [-1.78, 1.03, 12.81], [-3.56, 2.06, 13.53], [-3.56, 0.0, 14.26], [-3.56, 2.06, 15.72], [-3.56, 0.0, 16.44], [-1.78, 1.03, 17.17], [-3.56, 0.0, 18.62], [-1.78, 1.03, 19.35], [-3.56, 2.06, 20.08], [-1.78, 1.03, 21.55], [-3.57, 2.06, 22.27], [-3.57, 0.0, 23.02], [-3.56, 2.06, 24.43], [-3.56, -0.0, 25.15], [-1.79, 1.0, 25.93], [-5.34, -1.03, 6.94], [-0.0, 6.16, 7.74], [-3.56, 4.11, 8.47], [-5.34, 3.08, 9.87], [-3.57, -2.06, 10.61], [-0.0, 2.06, 11.34], [-3.56, -2.06, 12.81], [-5.34, -1.03, 13.53], [-0.0, 0.0, 14.26], [-5.34, -1.03, 15.72], [-0.0, 0.0, 16.44], [-3.56, -2.06, 17.17], [-0.0, 0.0, 18.62], [-3.56, 4.11, 19.35], [-5.34, -1.03, 20.08], [-3.56, -2.05, 21.55], [-0.0, 2.06, 22.27], [-5.34, -3.08, 23.01], [-0.01, 2.06, 24.43], [-0.01, -0.0, 25.14], [-3.55, -2.04, 25.93], [-1.78, 5.14, 6.94], [-1.78, 3.08, 7.74], [-5.34, 1.03, 8.47], [-1.78, 3.08, 9.87], [-0.01, 4.11, 10.61], [-1.78, 5.14, 11.34], [-0.0, 4.11, 12.81], [-1.78, -1.03, 13.53], [-1.78, 3.09, 14.26], [-1.78, -1.03, 15.72], [-1.78, 3.09, 16.44], [-0.0, 4.11, 17.17], [-1.78, 3.09, 18.62], [0.0, 4.11, 19.35], [-1.78, -1.03, 20.08], [-5.34, 1.03, 21.55], [-1.78, 5.14, 22.26], [-1.78, 3.08, 23.01], [-1.78, 5.14, 24.41], [-1.78, 3.09, 25.14], [-0.01, 4.12, 25.93], [-0.85, 3.57, 50.66], [-1.74, 5.11, 49.08], [-0.85, 3.57, 47.5], [-1.74, 5.1, 44.46], [-0.85, 3.56, 42.88], [-1.74, 5.1, 41.29], [-0.85, 3.56, 38.13], [-1.74, 5.1, 36.55], [-0.85, 3.56, 34.97], [-1.74, 5.11, 31.95], [-0.84, 3.57, 30.36], [-1.74, 5.11, 28.77], [-0.85, 0.48, 50.66], [-1.74, 2.02, 49.08], [-0.85, 0.48, 47.5], [-1.74, 2.02, 44.46], [-0.85, 0.47, 42.88], [-1.74, 2.02, 41.29], [-0.85, 0.48, 38.13], [-1.74, 2.02, 36.55], [-0.85, 0.48, 34.97], [-1.74, 2.03, 31.94], [-0.85, 0.48, 30.36], [-1.74, 2.04, 28.78], [-3.52, 2.02, 50.66], [-4.41, 3.56, 49.08], [-3.52, 2.02, 47.5], [-4.41, 3.56, 44.46], [-3.52, 2.02, 42.88], [-4.41, 3.56, 41.29], [-3.52, 2.02, 38.13], [-4.41, 3.56, 36.55], [-3.52, 2.02, 34.97], [-4.41, 3.56, 31.94], [-3.52, 2.02, 30.36], [-4.42, 3.55, 28.78], [-3.52, -1.06, 50.66], [-4.41, 0.48, 49.08], [-3.52, -1.06, 47.5], [-4.41, 0.47, 44.46], [-3.52, -1.07, 42.88], [-4.41, 0.47, 41.29], [-3.52, -1.07, 38.13], [-4.41, 0.48, 36.55], [-3.52, -1.06, 34.97], [-4.4, 0.48, 31.95], [-3.52, -1.07, 30.36], [-4.39, 0.47, 28.78]], "relaxed_positions_A": [[-3.56, 2.06, 6.94], [-3.57, -0.01, 7.74], [-1.78, 1.03, 8.47], [-3.56, -0.0, 9.87], [-1.79, 1.03, 10.61], [-3.56, 2.06, 11.34], [-1.78, 1.03, 12.81], [-3.56, 2.06, 13.53], [-3.56, 0.0, 14.26], [-3.56, 2.06, 15.72], [-3.56, 0.0, 16.44], [-1.78, 1.03, 17.17], [-3.56, 0.0, 18.62], [-1.78, 1.03, 19.35], [-3.56, 2.06, 20.08], [-1.78, 1.03, 21.55], [-3.56, 2.06, 22.28], [-3.56, 0.0, 23.02], [-3.56, 2.06, 24.42], [-3.56, -0.0, 25.15], [-1.78, 1.01, 25.92], [-5.34, -1.03, 6.94], [-0.0, 6.16, 7.74], [-3.56, 4.11, 8.47], [-5.34, 3.08, 9.87], [-3.57, -2.06, 10.61], [-0.0, 2.06, 11.34], [-3.56, -2.06, 12.81], [-5.34, -1.03, 13.53], [0.0, 0.0, 14.26], [-5.34, -1.03, 15.72], [0.0, 0.0, 16.44], [-3.56, -2.06, 17.17], [0.0, 0.0, 18.62], [-3.56, 4.11, 19.35], [-5.34, -1.03, 20.08], [-3.56, -2.06, 21.55], [0.0, 2.06, 22.28], [-5.34, -3.08, 23.01], [-0.0, 2.06, 24.42], [-0.0, -0.0, 25.15], [-3.55, -2.05, 25.92], [-1.78, 5.14, 6.94], [-1.78, 3.08, 7.74], [-5.34, 1.03, 8.47], [-1.78, 3.08, 9.87], [-0.01, 4.11, 10.61], [-1.78, 5.14, 11.34], [0.0, 4.11, 12.81], [-1.78, -1.03, 13.53], [-1.78, 3.09, 14.26], [-1.78, -1.03, 15.72], [-1.78, 3.09, 16.44], [0.0, 4.11, 17.17], [-1.78, 3.09, 18.62], [0.0, 4.11, 19.35], [-1.78, -1.03, 20.08], [-5.34, 1.03, 21.55], [-1.78, 5.14, 22.27], [-1.78, 3.08, 23.01], [-1.78, 5.14, 24.4], [-1.78, 3.09, 25.14], [-0.01, 4.12, 25.92], [-0.85, 3.57, 50.84], [-1.74, 5.11, 49.25], [-0.85, 3.57, 47.67], [-1.74, 5.1, 44.63], [-0.85, 3.56, 43.05], [-1.74, 5.1, 41.47], [-0.85, 3.56, 38.31], [-1.74, 5.11, 36.72], [-0.85, 3.56, 35.14], [-1.74, 5.11, 32.02], [-0.84, 3.57, 30.44], [-1.74, 5.11, 28.85], [-0.85, 0.48, 50.84], [-1.74, 2.02, 49.25], [-0.85, 0.48, 47.67], [-1.74, 2.02, 44.63], [-0.85, 0.48, 43.05], [-1.74, 2.02, 41.47], [-0.85, 0.48, 38.31], [-1.74, 2.02, 36.72], [-0.85, 0.48, 35.14], [-1.74, 2.03, 32.02], [-0.85, 0.48, 30.44], [-1.74, 2.04, 28.86], [-3.52, 2.02, 50.84], [-4.41, 3.57, 49.25], [-3.52, 2.03, 47.67], [-4.41, 3.56, 44.63], [-3.52, 2.02, 43.05], [-4.41, 3.56, 41.47], [-3.52, 2.02, 38.31], [-4.41, 3.56, 36.72], [-3.52, 2.02, 35.14], [-4.41, 3.56, 32.02], [-3.52, 2.02, 30.44], [-4.42, 3.56, 28.86], [-3.52, -1.06, 50.84], [-4.41, 0.48, 49.25], [-3.52, -1.06, 47.67], [-4.41, 0.48, 44.63], [-3.52, -1.07, 43.05], [-4.41, 0.48, 41.47], [-3.52, -1.06, 38.31], [-4.41, 0.48, 36.72], [-3.52, -1.06, 35.14], [-4.4, 0.48, 32.02], [-3.52, -1.07, 30.44], [-4.4, 0.47, 28.85]], "largest_force_eV_per_A": 0.057}, "run_times": ["structure search with the learned potential PET-MAD and D3 (111 atoms): 230 s on 16 vCPUs (AMD EPYC).", "r²SCAN+rVV10 potentials and edges of a bulk crystal in our DFT code, 2 runs (3 to 6 atoms): 5 to 7 s each on 16 vCPUs (Intel Xeon).", "HSE06 band edges of a bulk crystal in our DFT code, 2 runs (3 to 6 atoms): 6 to 8 s each on 16 vCPUs (AMD EPYC, Intel Xeon).", "r²SCAN+rVV10 relaxation of a slab in our DFT code, 3 runs (48 to 111 atoms): 43 to 442 s each on 16 vCPUs (AMD EPYC, Intel Xeon).", "r²SCAN+rVV10 single point of a slab in our DFT code, 3 runs (48 to 111 atoms): 20 to 144 s each on 16 vCPUs (AMD EPYC)."]}